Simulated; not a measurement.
{"material": "amorphous As₃₈Ge₁₃Te₄₉", "family": "chalcogenide glasses", "design": {"Ge": 13, "As": 38, "Sb": 0, "Si": 0, "Ga": 0, "chalcogens": {"Te": 100}}, "nominal_atomic_percent": {"As": 38, "Ge": 13, "Te": 49.0}, "method": "One small cell of this glass, which a learned potential quenched from the melt. r²SCAN-D3 in the DFT code relaxed the atoms without spin, in a cell whose volume the potential had set, and HSE06 was run on the result. A gap lies between a cell's highest filled and lowest empty levels at Γ. The gap without tail states leaves about four orbitals per hundred atoms out of each band. The formation energy is from the elements' crystals, with no correction. The quench is many orders of magnitude faster than any real melt's, and the glass has no hydrogen or pores, so a deposited film may be denser or lighter. This composition may crystallise or unmix when it is really melted. In tests r²SCAN-D3 lowered the potential's resting cells by 20 to 75 meV/atom, so the potential's structures are approximate.", "check_against_measurements": "None of these values has been checked against measurements.", "atoms_in_the_cell": {"As": 30, "Ge": 11, "Te": 39}, "shows_crystalline_order": false, "formation_energy_ev_per_atom": 0.085, "r2scan_gap_ev": 0.618, "r2scan_gap_without_tail_states_ev": 1.076, "hse06_gap_ev": 0.845, "hse06_gap_without_tail_states_ev": 1.416, "relaxation": {"converged": true, "steps": 31, "energy_change_ev": -2.643, "largest_force_left_ev_per_angstrom": 0.06}, "structure_from_the_learned_potential": {"cubic_cell_side_angstrom": 13.711, "positions_angstrom": {"As": [[5.676, 9.465, 7.242], [3.426, 11.604, 8.987], [2.89, 10.45, 11.332], [3.834, 2.759, 5.473], [9.783, 0.447, 0.573], [6.769, 7.869, 8.961], [6.852, 3.164, 13.276], [11.771, 13.081, 13.256], [3.452, 4.413, 11.356], [3.199, 9.47, 7.679], [5.699, 13.26, 6.974], [3.476, 10.426, 3.73], [1.811, 1.973, 2.163], [5.971, 5.007, 11.82], [5.89, 11.434, 8.764], [6.721, 11.907, 5.151], [10.849, 10.814, 12.879], [6.752, 4.043, 9.675], [6.122, 8.916, 13.422], [12.739, 10.204, 11.379], [9.208, 9.461, 4.338], [2.056, 9.257, 0.56], [3.268, 13.265, 6.841], [5.585, 5.808, 8.281], [8.937, 10.16, 1.957], [11.799, 5.655, 12.807], [11.57, 4.668, 4.463], [6.421, 10.043, 1.952], [9.047, 11.344, 11.291], [9.111, 4.874, 9.897]], "Ge": [[10.181, 12.696, 9.525], [8.192, 7.274, 3.835], [0.288, 4.293, 4.334], [0.042, 8.538, 12.953], [1.455, 11.709, 0.774], [8.868, 12.647, 6.248], [12.232, 2.335, 10.567], [12.782, 3.957, 0.612], [2.61, 11.101, 5.916], [12.336, 9.797, 6.496], [9.166, 12.612, 2.42]], "Te": [[8.948, 7.26, 7.507], [1.247, 4.804, 1.893], [7.926, 13.25, 12.661], [1.47, 5.822, 6.097], [0.418, 6.277, 11.716], [11.656, 8.573, 4.284], [12.877, 4.153, 8.742], [0.11, 11.832, 5.831], [11.314, 8.404, 10.083], [12.862, 12.336, 1.812], [4.978, 0.74, 10.75], [4.315, 2.424, 2.85], [0.149, 2.223, 12.671], [6.28, 2.322, 6.341], [0.8, 1.732, 4.592], [6.877, 13.598, 3.165], [8.003, 5.429, 5.67], [1.486, 8.85, 3.081], [11.148, 2.993, 2.438], [10.676, 13.184, 4.469], [13.374, 8.13, 8.196], [4.07, 7.328, 13.671], [1.667, 12.66, 12.088], [11.885, 7.635, 0.836], [5.156, 11.155, 12.417], [8.393, 6.709, 11.607], [8.705, 0.682, 8.229], [11.354, 3.149, 6.648], [3.124, 12.733, 2.485], [4.617, 1.763, 13.394], [8.843, 6.241, 1.535], [3.365, 2.563, 9.477], [10.033, 10.717, 7.684], [3.944, 5.379, 5.013], [9.829, 2.847, 11.506], [6.738, 4.393, 1.907], [12.586, 13.632, 9.581], [3.387, 6.403, 9.629], [5.728, 8.054, 3.537]]}}, "structure_relaxed_by_dft": {"cubic_cell_side_angstrom": 13.711, "positions_angstrom": {"As": [[5.822, 9.762, 7.448], [3.101, 11.535, 8.833], [2.579, 10.382, 11.162], [4.026, 2.862, 6.245], [9.586, 0.172, 0.563], [6.922, 8.067, 8.895], [6.885, 3.175, 13.358], [11.51, 12.797, 13.192], [4.072, 5.489, 12.371], [3.13, 9.5, 7.398], [5.512, 13.346, 7.071], [3.389, 10.484, 3.429], [2.046, 2.096, 1.997], [6.5, 5.27, 12.095], [5.588, 11.549, 9.151], [6.592, 11.817, 5.393], [10.642, 10.503, 12.858], [6.725, 4.267, 9.876], [6.827, 8.05, 0.148], [12.464, 10.003, 11.212], [9.303, 9.276, 4.47], [2.008, 9.429, 0.317], [3.152, 13.277, 6.747], [5.478, 6.055, 8.635], [9.145, 9.987, 2.107], [11.851, 5.726, 12.966], [11.568, 4.481, 4.569], [6.646, 9.881, 1.844], [8.969, 11.17, 11.205], [9.164, 4.893, 9.798]], "Ge": [[10.159, 12.556, 9.518], [8.134, 7.157, 3.912], [0.332, 4.286, 4.27], [0.009, 8.552, 12.878], [1.168, 11.711, 0.57], [8.753, 12.664, 6.351], [11.992, 2.356, 10.506], [12.793, 3.933, 0.626], [2.486, 11.19, 5.627], [12.475, 9.991, 6.535], [9.042, 12.452, 2.519]], "Te": [[8.781, 7.052, 7.361], [1.352, 4.735, 1.805], [7.73, 12.928, 12.687], [1.508, 5.873, 5.956], [0.502, 6.172, 11.836], [11.69, 8.264, 4.714], [12.811, 4.092, 8.673], [13.692, 11.98, 5.407], [11.356, 8.042, 9.847], [12.656, 12.27, 1.78], [4.57, 1.259, 10.348], [4.588, 2.122, 2.761], [0.04, 2.257, 12.502], [6.569, 2.421, 6.388], [0.906, 1.754, 4.35], [6.612, 13.2, 3.097], [7.749, 5.041, 5.567], [1.367, 8.934, 2.85], [11.079, 2.998, 2.433], [10.397, 13.497, 4.52], [0.39, 8.91, 8.166], [4.516, 7.04, 0.749], [1.273, 12.587, 11.873], [12.095, 7.661, 1.022], [5.046, 10.71, 11.752], [9.102, 7.065, 11.304], [8.464, 0.508, 8.486], [11.986, 2.581, 6.466], [3.073, 12.727, 2.011], [4.569, 1.878, 13.126], [8.577, 6.379, 1.37], [3.296, 3.256, 8.906], [9.921, 10.633, 7.639], [4.125, 5.34, 5.307], [9.66, 2.865, 11.566], [6.566, 4.16, 2.1], [12.473, 0.054, 9.281], [3.708, 7.066, 10.297], [5.837, 8.405, 3.864]]}}, "run_times": ["a learned potential's quench at 0.5 K/ps in LAMMPS, 4 melts to a run, 4 runs (400 atoms): 4,374 to 6,555 s each on 4 vCPUs (AMD EPYC, Intel Xeon).", "a learned potential's quench of 6 small cells in LAMMPS (79 atoms): 170 s on 4 vCPUs (Intel Xeon).", "r²SCAN-D3 relaxation, 6 runs (78 to 80 atoms): 113 to 509 s each on 16 vCPUs (AMD EPYC, Intel Xeon).", "r²SCAN-D3 single point, 6 runs (78 to 80 atoms): 14 to 33 s each on 16 vCPUs (AMD EPYC, Intel Xeon).", "HSE06 single point, 6 runs (78 to 80 atoms): 34 to 54 s each on 16 vCPUs (AMD EPYC, Intel Xeon)."]}